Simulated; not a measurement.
{"formula": "LiTaO2F2", "space_group": "P2_1/c", "property": "band gap", "method": {"name": "HSE06, without phonons or spin–orbit coupling, but for the values that name the coupling", "program": "dft"}, "notes": ["HSE06's band edges were sought on its k-mesh, at points where the ground state's bands lie at or near their edges, and where its own levels pointed to a narrower gap. So a place that symmetry doesn't fix is usually taken from those bands, and is only rough.", "The change that spin–orbit coupling makes to the gap is from HSE06 made self-consistent with it.", "Coordinates of k are in the reciprocal axes of the conventional cell."], "values": {"band_gap_eV": 5.8, "gap_type": "indirect", "valence_top_at": "near k = (0.17, 0, −0.44)", "conduction_bottom_at": "zone-boundary point k = (0.5, 0, 0)", "least_direct_gap_eV": 5.88, "least_direct_gap_at": "near k = (0.33, 0, −0.4)", "band_gap_with_spin_orbit_eV": 5.76, "least_direct_gap_with_spin_orbit_eV": 5.84}, "structure": {"cell": {"a": 7.539, "b": 5.056, "c": 7.286, "beta": 102.2}, "sites": [["Li", "4e", 0.146, 0.2302, 0.3408], ["Ta", "4e", 0.3308, 0.7366, 0.1774], ["O", "4e", 0.3004, 0.6131, 0.9294], ["O", "4e", 0.4465, 0.0739, 0.8001], ["F", "4e", 0.0906, 0.5693, 0.1923], ["F", "4e", 0.1889, 0.0634, 0.0844]], "relaxed_in": "r²SCAN", "starting_structure": "a guess, made by putting other elements into another crystal's structure, and relaxing or resizing it with learned potentials"}, "ground_state": {"method": "r²SCAN", "program": "dft", "energy_above_hull_meV_per_atom": 7, "band_gap_eV": 4.66, "band_gap_with_spin_orbit_eV": 4.61, "magnetic_order": "none"}, "notes_on_the_results": {"on_the_method": {"known_error": "In our tests on 35 oxides of early transition metals to which it gave over 4 eV, HSE06's gap was always wider than the measured one, mostly an edge of absorption, by 1.0 eV on average."}}, "run_times": {"this_property": ["HSE06 single point with band energies, 2 runs (24 atoms): 15 s (18 k-points, bands at 4 k-points) and 21 s (24 k-points, bands at 6 k-points) on 16 vCPUs (Intel Xeon).", "HSE06+SOC single point with band energies (24 atoms, 18 k-points, bands at 4 k-points): 1.7 min on 32 vCPUs (Intel Xeon).", "Together these used 65 vCPU-minutes."]}}